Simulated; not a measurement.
{"series": "Wet etching by HF with H₃O⁺, with 3 further water molecules: Ge–OH, with H or SiH₃ on the centre", "what_changes": "the number of SiH₃ groups on the centre", "about": "These values are gathered from the members' own records, and the series may have further members that aren't given here. A pair of members is compared in the methods that have both. The methods disagree on it if two put it in opposite orders, each by more than any stated margin, and it's otherwise too close to tell if one is within that margin. Signs are counted likewise. A percentage is null where the mean size is within the margin. Agreement between methods doesn't show that they're right.", "quantities": [{"quantity": "the free-energy barrier at 25 °C, in kJ/mol, as the largest rise from the separate reactants, their complex or an intermediate", "methods_and_checks": ["Each cluster is a free molecule, whose name gives the bond that breaks after a dash, or as atoms 1 and 2 of its SMILES, and one step's rate isn't a film's etch rate. The functionals' values are def2-TZVPD single points by PySCF 2.15.1, in SMD water unless another continuum is named, on B3LYP-D4's structures, which a learned potential proposed, and with B3LYP-D4's vibrations. Any CCSD(T) is Psi4 1.11's DLPNO, with MP2's correction to the basis limit and ωB97M-V's solvation. The separate reactants are the cluster alone, and the etchant with its waters, each at 1 mol/L but for water, which is pure. Every method's barrier is along the path whose top is the lowest found by ωB97M-V, though it may start from a minimum beside that path, and every method's highest free energy is on that same path, which needn't be the lowest by the other methods. These calculations missed their check against measurements. ωB97M-V's barriers are 13 kJ/mol (17%) off on average for molecules in water, and order 49 of 53 clearly different pairs rightly, but its differences are about as far off as the measured ones are large. Against films' etch rates it's 27 kJ/mol (30%) off for Si, Ge and their compounds, and 44 (54%) too low for metals' oxides. It orders only 24 of 35 clear pairs of films rightly, and wrongly makes nitride faster than silica in dilute HF, and Ge slower than Si in H₂O₂.", "The etchant's parts start together, and the cost of bringing them together from a dilute bath is left out."], "members": [{"member": "GeH₃–OH", "note": "Associative. Its zero leaves out the coming together of HF and H₃O⁺ from a dilute bath, whose free energy is +21 kJ/mol by ωB97M-V at 1 mol/L, from three waters round each.", "ωB97M-V": 11.1, "PBE0-D3(BJ)": 17.9, "r²SCAN-D4": 17.0, "LC-ωPBE-D3(BJ)": 16.8, "CCSD(T)": 15.6, "ωB97M-V in C-PCM": 10.9}, {"member": "GeH₂(SiH₃)–OH", "note": "Associative. Its zero leaves out the coming together of HF and H₃O⁺ from a dilute bath, whose free energy is +21 kJ/mol by ωB97M-V at 1 mol/L, from three waters round each. Its record lists a doubt.", "PBE0-D3(BJ)": 30.0, "r²SCAN-D4": 34.9, "LC-ωPBE-D3(BJ)": 28.3, "ωB97M-V in C-PCM": 28.6}, {"member": "GeH(SiH₃)₂–OH", "note": "Associative. Its zero leaves out the coming together of HF and H₃O⁺ from a dilute bath, whose free energy is +21 kJ/mol by ωB97M-V at 1 mol/L, from three waters round each. Its record lists a doubt.", "ωB97M-V": 11.1, "PBE0-D3(BJ)": 17.3, "r²SCAN-D4": 19.4, "LC-ωPBE-D3(BJ)": 14.7, "ωB97M-V in C-PCM": 16.7}, {"member": "Ge(SiH₃)₃–OH", "note": "Associative. Its zero leaves out the coming together of HF and H₃O⁺ from a dilute bath, whose free energy is +21 kJ/mol by ωB97M-V at 1 mol/L, from three waters round each. Its record lists a doubt.", "ωB97M-V": 27.6, "PBE0-D3(BJ)": 36.9, "r²SCAN-D4": 39.6, "LC-ωPBE-D3(BJ)": 32.0, "ωB97M-V in C-PCM": 29.7}]}, {"quantity": "the path's highest free energy above the separate reactants at 25 °C, in kJ/mol", "methods_and_checks": ["Each cluster is a free molecule, whose name gives the bond that breaks after a dash, or as atoms 1 and 2 of its SMILES, and one step's rate isn't a film's etch rate. The functionals' values are def2-TZVPD single points by PySCF 2.15.1, in SMD water unless another continuum is named, on B3LYP-D4's structures, which a learned potential proposed, and with B3LYP-D4's vibrations. Any CCSD(T) is Psi4 1.11's DLPNO, with MP2's correction to the basis limit and ωB97M-V's solvation. The separate reactants are the cluster alone, and the etchant with its waters, each at 1 mol/L but for water, which is pure. Every method's barrier is along the path whose top is the lowest found by ωB97M-V, though it may start from a minimum beside that path, and every method's highest free energy is on that same path, which needn't be the lowest by the other methods. These calculations missed their check against measurements. ωB97M-V's barriers are 13 kJ/mol (17%) off on average for molecules in water, and order 49 of 53 clearly different pairs rightly, but its differences are about as far off as the measured ones are large. Against films' etch rates it's 27 kJ/mol (30%) off for Si, Ge and their compounds, and 44 (54%) too low for metals' oxides. It orders only 24 of 35 clear pairs of films rightly, and wrongly makes nitride faster than silica in dilute HF, and Ge slower than Si in H₂O₂.", "The etchant's parts start together, and the cost of bringing them together from a dilute bath is left out."], "members": [{"member": "GeH₃–OH", "ωB97M-V": 11.1, "PBE0-D3(BJ)": 17.9, "r²SCAN-D4": 17.0, "LC-ωPBE-D3(BJ)": 16.8, "CCSD(T)": 15.6, "ωB97M-V in C-PCM": 10.9}, {"member": "GeH₂(SiH₃)–OH", "PBE0-D3(BJ)": 30.0, "r²SCAN-D4": 34.9, "LC-ωPBE-D3(BJ)": 28.3, "ωB97M-V in C-PCM": 28.6}, {"member": "GeH(SiH₃)₂–OH", "ωB97M-V": 11.1, "PBE0-D3(BJ)": 17.3, "r²SCAN-D4": 19.4, "LC-ωPBE-D3(BJ)": 14.7, "ωB97M-V in C-PCM": 16.7}, {"member": "Ge(SiH₃)₃–OH", "ωB97M-V": 27.6, "PBE0-D3(BJ)": 36.9, "r²SCAN-D4": 39.6, "LC-ωPBE-D3(BJ)": 32.0, "ωB97M-V in C-PCM": 29.7}]}]}